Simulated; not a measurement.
{"series": "Guests on P's site in InAlP2 (P-4m2)", "what_changes": "the guest", "about": "These values are gathered from the members' own records, and the series may have further members that aren't given here. A pair of members is compared in the methods that have both. The methods disagree on it if two put it in opposite orders, each by more than any stated margin, and it's otherwise too close to tell if one is within that margin. Signs are counted likewise. A percentage is null where the mean size is within the margin. Agreement between methods doesn't show that they're right.", "quantities": [{"quantity": "the donor level, at which it stops being positive, in eV below the conduction-band bottom", "methods_and_checks": ["Each member is one guest atom in a supercell at one k-point, corrected for the cell's size, and usually by a larger cell in r²SCAN, which in narrow gaps has four. With VASP its structures were searched for in PBEsol and relaxed in r²SCAN, with rVV10 where that is named. The hybrids HSE06 and DD-RSH-CAM, in our DFT code, start mainly from those and from each other's, and r²SCAN's levels are set against HSE06's band edges, so the three aren't independent. Spin–orbit coupling is left out. Where an element has several sites, members may be on different ones. A value that isn't settled is left out, and the members' own records have further doubts. On 104 measured levels r²SCAN was 14% of the gap off on average, which passed our mark. It missed on 3d metals on a site and in Ge. On 105 measured levels HSE06 was 13% of the gap off on average, which passed our mark. It missed on 3d metals on a site, on interstitials and in Ge. On 98 measured levels DD-RSH-CAM was 16% of the gap off on average, which passed our mark. It missed on 3d metals on a site, on interstitials, in Ge, on single acceptors, on interstitial hydrogen and on 3d metals. The tests of the method as it's run here weren't blind: the calculation, and our rules for which values count, were refined after results on those cases had been seen, though nothing was fitted to them. In earlier blind tests against measurement, all three passed our mark on hydrogen and missed it on single donors, and r²SCAN passed it on 3d metals and missed it on single acceptors. A level in the gap is never negative, so the tally of signs says nothing here."], "members": [{"member": "H", "note": "It is (+2/0) in each method.", "r²SCAN": 1.53, "HSE06": 1.49, "DD-RSH-CAM": 1.56}, {"member": "B", "note": "None was found in r²SCAN and HSE06. None is counted, though there may be one, in DD-RSH-CAM."}, {"member": "C", "note": "None was found in r²SCAN and HSE06. It isn't settled in DD-RSH-CAM."}, {"member": "N", "note": "None was found in HSE06 and DD-RSH-CAM. None is counted, though there may be one, in r²SCAN."}, {"member": "O", "note": "It is (+1/−1) in each method.", "r²SCAN": 1.22, "HSE06": 1.17, "DD-RSH-CAM": 1.25}, {"member": "F", "note": "It is (+2/0) in each method.", "r²SCAN": 1.62, "HSE06": 1.56, "DD-RSH-CAM": 1.63}, {"member": "Si", "note": "It has no larger supercell.", "r²SCAN": 2.2, "HSE06": 2.23, "DD-RSH-CAM": 2.24}, {"member": "S", "note": "It is (+1/−1) in each method.", "r²SCAN": 0.11, "HSE06": 0.09, "DD-RSH-CAM": 0.14}, {"member": "Cl", "note": "It is (+2/0) in each method.", "r²SCAN": 1.0, "HSE06": 0.99, "DD-RSH-CAM": 1.05}, {"member": "Ge", "r²SCAN": 2.0, "HSE06": 2.01, "DD-RSH-CAM": 2.01}, {"member": "As", "note": "None was found in each method."}, {"member": "Se", "note": "A hydrogen-like model gives it in each method.", "r²SCAN": 0.05, "HSE06": 0.05, "DD-RSH-CAM": 0.05}, {"member": "Br", "note": "It is (+2/0) in each method.", "r²SCAN": 0.72, "HSE06": 0.72, "DD-RSH-CAM": 0.78}, {"member": "Sn", "r²SCAN": 1.79, "HSE06": 1.79, "DD-RSH-CAM": 1.78}, {"member": "Sb", "note": "It has no larger supercell.", "r²SCAN": 2.15, "HSE06": 2.26, "DD-RSH-CAM": 2.26}, {"member": "Te", "note": "A hydrogen-like model gives it in each method.", "r²SCAN": 0.05, "HSE06": 0.05, "DD-RSH-CAM": 0.05}, {"member": "I", "note": "It is (+2/0) in each method.", "r²SCAN": 0.47, "HSE06": 0.46, "DD-RSH-CAM": 0.51}, {"member": "Bi", "note": "It has no larger supercell.", "r²SCAN": 1.94, "HSE06": 2.06, "DD-RSH-CAM": 2.06}], "agreement": {"margin": 0.05, "all methods": {"on_each_member's_sign": {"agree": 12, "disagree": 0, "too_close_to_tell": 2}, "on_each_pair's_order": {"agree": 86, "disagree": 0, "too_close_to_tell": 5}}, "HSE06 against r²SCAN": {"on_each_member's_sign": {"agree": 12, "disagree": 0, "too_close_to_tell": 2}, "on_each_pair's_order": {"agree": 86, "disagree": 0, "too_close_to_tell": 5}, "mean_difference": 0.00571, "mean_absolute_difference_as_percent_of_the_mean_size": 2.7, "mean_absolute_difference_in_changes_between_members_as_percent_of_their_mean_size": 5.8}, "DD-RSH-CAM against r²SCAN": {"on_each_member's_sign": {"agree": 12, "disagree": 0, "too_close_to_tell": 2}, "on_each_pair's_order": {"agree": 88, "disagree": 0, "too_close_to_tell": 3}, "mean_difference": 0.0371, "mean_absolute_difference_as_percent_of_the_mean_size": 3.2, "mean_absolute_difference_in_changes_between_members_as_percent_of_their_mean_size": 4.5}}}, {"quantity": "the acceptor level, at which it turns negative, in eV above the valence-band top", "methods_and_checks": ["Each member is one guest atom in a supercell at one k-point, corrected for the cell's size, and usually by a larger cell in r²SCAN, which in narrow gaps has four. With VASP its structures were searched for in PBEsol and relaxed in r²SCAN, with rVV10 where that is named. The hybrids HSE06 and DD-RSH-CAM, in our DFT code, start mainly from those and from each other's, and r²SCAN's levels are set against HSE06's band edges, so the three aren't independent. Spin–orbit coupling is left out. Where an element has several sites, members may be on different ones. A value that isn't settled is left out, and the members' own records have further doubts. On 104 measured levels r²SCAN was 14% of the gap off on average, which passed our mark. It missed on 3d metals on a site and in Ge. On 105 measured levels HSE06 was 13% of the gap off on average, which passed our mark. It missed on 3d metals on a site, on interstitials and in Ge. On 98 measured levels DD-RSH-CAM was 16% of the gap off on average, which passed our mark. It missed on 3d metals on a site, on interstitials, in Ge, on single acceptors, on interstitial hydrogen and on 3d metals. The tests of the method as it's run here weren't blind: the calculation, and our rules for which values count, were refined after results on those cases had been seen, though nothing was fitted to them. In earlier blind tests against measurement, all three passed our mark on hydrogen and missed it on single donors, and r²SCAN passed it on 3d metals and missed it on single acceptors. A level in the gap is never negative, so the tally of signs says nothing here."], "members": [{"member": "H", "r²SCAN": 1.7, "HSE06": 1.72, "DD-RSH-CAM": 1.77}, {"member": "B", "r²SCAN": 0.51, "HSE06": 0.5, "DD-RSH-CAM": 0.62}, {"member": "C", "note": "A hydrogen-like model gives it in r²SCAN and HSE06. It isn't settled in DD-RSH-CAM.", "r²SCAN": 0.06, "HSE06": 0.06}, {"member": "N", "note": "It is (0/−2) in r²SCAN.", "r²SCAN": 2.26, "HSE06": 2.23, "DD-RSH-CAM": 2.24}, {"member": "O", "note": "It is (+1/−1) in each method.", "r²SCAN": 1.04, "HSE06": 1.1, "DD-RSH-CAM": 1.12}, {"member": "F", "note": "It is (0/−2) in HSE06 and DD-RSH-CAM.", "r²SCAN": 2.17, "HSE06": 2.16, "DD-RSH-CAM": 2.21}, {"member": "Si", "note": "It has no larger supercell.", "r²SCAN": 0.71, "HSE06": 0.63, "DD-RSH-CAM": 0.74}, {"member": "S", "note": "It is (+1/−1) in each method.", "r²SCAN": 2.16, "HSE06": 2.17, "DD-RSH-CAM": 2.23}, {"member": "Cl", "note": "None is counted, though there may be one, in each method."}, {"member": "Ge", "r²SCAN": 0.73, "HSE06": 0.65, "DD-RSH-CAM": 0.77}, {"member": "As", "note": "None was found in each method."}, {"member": "Se", "note": "None is counted, though there may be one, in each method."}, {"member": "Br", "note": "None is counted, though there may be one, in each method."}, {"member": "Sn", "r²SCAN": 0.98, "HSE06": 0.9, "DD-RSH-CAM": 1.02}, {"member": "Sb", "note": "None was found in each method. It has no larger supercell."}, {"member": "Te", "note": "None is counted, though there may be one, in each method."}, {"member": "I", "note": "None was found in each method."}, {"member": "Bi", "note": "None was found in each method. It has no larger supercell."}], "agreement": {"margin": 0.05, "all methods": {"on_each_member's_sign": {"agree": 10, "disagree": 0}, "on_each_pair's_order": {"agree": 41, "disagree": 0, "too_close_to_tell": 4}}, "HSE06 against r²SCAN": {"on_each_member's_sign": {"agree": 10, "disagree": 0}, "on_each_pair's_order": {"agree": 43, "disagree": 0, "too_close_to_tell": 2}, "mean_difference": -0.02, "mean_absolute_difference_as_percent_of_the_mean_size": 3.1, "mean_absolute_difference_in_changes_between_members_as_percent_of_their_mean_size": 6.0}, "DD-RSH-CAM against r²SCAN": {"on_each_member's_sign": {"agree": 9, "disagree": 0}, "on_each_pair's_order": {"agree": 32, "disagree": 0, "too_close_to_tell": 4}, "mean_difference": 0.0511, "mean_absolute_difference_as_percent_of_the_mean_size": 4.1, "mean_absolute_difference_in_changes_between_members_as_percent_of_their_mean_size": 5.1}}}, {"quantity": "formation energy from the elements at 0 K, with the Fermi level in mid-gap, in eV", "methods_and_checks": ["The guest comes from its element at 0 K, and any atom that it replaces returns to its own, so no compound limits their chemical potentials. The Fermi level is in the middle of HSE06's gap, and each method has its own lowest charge there. The elements have r²SCAN's structures and magnetic orders in each method, but for weak moments and moves worth under 0.05 eV, and any change that r²SCAN found in a larger supercell is added in each. Unless it's noted otherwise, the r²SCAN and rev-vdW-DF2 values are VASP's, shifted by our DFT code's difference from it on single points in r²SCAN. The HSE06 value comes from the same code and supercells as its levels, with no dispersion forces. The rev-vdW-DF2 value comes from single points in VASP on r²SCAN's structures and spins, at each charge within 0.5 eV of the lowest in r²SCAN. HSE06's and rev-vdW-DF2's formation energies haven't been checked against measurements."], "members": [{"member": "H", "r²SCAN": 2.97, "HSE06": 3.02, "rev-vdW-DF2": 2.49}, {"member": "B", "r²SCAN": 3.27, "HSE06": 3.35, "rev-vdW-DF2": 2.78}, {"member": "C", "r²SCAN": 2.46, "HSE06": 2.61, "rev-vdW-DF2": 2.11}, {"member": "N", "r²SCAN": 0.66, "HSE06": 0.95, "rev-vdW-DF2": 0.34}, {"member": "O", "r²SCAN": -1.53, "HSE06": -1.25, "rev-vdW-DF2": -1.97}, {"member": "F", "r²SCAN": -1.99, "HSE06": -1.78, "rev-vdW-DF2": -2.25}, {"member": "Si", "note": "It has no larger supercell.", "r²SCAN": 1.97, "HSE06": 1.95, "rev-vdW-DF2": 1.71}, {"member": "S", "r²SCAN": -0.48, "HSE06": -0.43, "rev-vdW-DF2": -0.46}, {"member": "Cl", "note": "The charge in mid-gap is +2 in r²SCAN, +2 in HSE06, 0 in rev-vdW-DF2.", "r²SCAN": 0.66, "HSE06": 0.81, "rev-vdW-DF2": 0.54}, {"member": "Ge", "r²SCAN": 1.71, "HSE06": 1.71, "rev-vdW-DF2": 1.5}, {"member": "As", "r²SCAN": 0.15, "HSE06": 0.14, "rev-vdW-DF2": 0.18}, {"member": "Se", "r²SCAN": -0.29, "HSE06": -0.29, "rev-vdW-DF2": -0.16}, {"member": "Br", "r²SCAN": 1.14, "HSE06": 1.15, "rev-vdW-DF2": 1.22}, {"member": "Sn", "r²SCAN": 2.5, "HSE06": 2.45, "rev-vdW-DF2": 2.23}, {"member": "Sb", "note": "It has no larger supercell.", "r²SCAN": 1.07, "HSE06": 1.0, "rev-vdW-DF2": 1.12}, {"member": "Te", "r²SCAN": 0.54, "HSE06": 0.47, "rev-vdW-DF2": 0.67}, {"member": "I", "r²SCAN": 1.85, "HSE06": 1.8, "rev-vdW-DF2": 1.88}, {"member": "Bi", "note": "It has no larger supercell.", "r²SCAN": 1.77, "HSE06": 1.68, "rev-vdW-DF2": 1.74}], "agreement": {"margin": 0.1, "all methods": {"on_each_member's_sign": {"agree": 18, "disagree": 0}, "on_each_pair's_order": {"agree": 142, "disagree": 5, "too_close_to_tell": 6}}, "HSE06 against r²SCAN": {"on_each_member's_sign": {"agree": 18, "disagree": 0}, "on_each_pair's_order": {"agree": 146, "disagree": 0, "too_close_to_tell": 7}, "mean_difference": 0.0506, "mean_absolute_difference_as_percent_of_the_mean_size": 6.0, "mean_absolute_difference_in_changes_between_members_as_percent_of_their_mean_size": 7.9}, "rev-vdW-DF2 against r²SCAN": {"on_each_member's_sign": {"agree": 18, "disagree": 0}, "on_each_pair's_order": {"agree": 144, "disagree": 3, "too_close_to_tell": 6}, "mean_difference": -0.153, "mean_absolute_difference_as_percent_of_the_mean_size": 13.7, "mean_absolute_difference_in_changes_between_members_as_percent_of_their_mean_size": 14.7}}}, {"quantity": "its charge with the Fermi level in mid-gap", "methods_and_checks": ["Each member is one guest atom in a supercell at one k-point, corrected for the cell's size, and usually by a larger cell in r²SCAN, which in narrow gaps has four. With VASP its structures were searched for in PBEsol and relaxed in r²SCAN, with rVV10 where that is named. The hybrids HSE06 and DD-RSH-CAM, in our DFT code, start mainly from those and from each other's, and r²SCAN's levels are set against HSE06's band edges, so the three aren't independent. Spin–orbit coupling is left out. Where an element has several sites, members may be on different ones. A value that isn't settled is left out, and the members' own records have further doubts. On 104 measured levels r²SCAN was 14% of the gap off on average, which passed our mark. It missed on 3d metals on a site and in Ge. On 105 measured levels HSE06 was 13% of the gap off on average, which passed our mark. It missed on 3d metals on a site, on interstitials and in Ge. On 98 measured levels DD-RSH-CAM was 16% of the gap off on average, which passed our mark. It missed on 3d metals on a site, on interstitials, in Ge, on single acceptors, on interstitial hydrogen and on 3d metals. The tests of the method as it's run here weren't blind: the calculation, and our rules for which values count, were refined after results on those cases had been seen, though nothing was fitted to them. In earlier blind tests against measurement, all three passed our mark on hydrogen and missed it on single donors, and r²SCAN passed it on 3d metals and missed it on single acceptors. In the tallies, a charge of 0 or two equal charges count as too close to tell."], "members": [{"member": "H", "r²SCAN": 0.0, "HSE06": 0.0, "DD-RSH-CAM": 0.0}, {"member": "B", "r²SCAN": -2.0, "HSE06": -2.0, "DD-RSH-CAM": -2.0}, {"member": "C", "r²SCAN": -1.0, "HSE06": -1.0}, {"member": "N", "r²SCAN": 0.0, "HSE06": 0.0, "DD-RSH-CAM": 0.0}, {"member": "O", "r²SCAN": -1.0, "HSE06": -1.0, "DD-RSH-CAM": -1.0}, {"member": "F", "r²SCAN": 0.0, "HSE06": 0.0, "DD-RSH-CAM": 0.0}, {"member": "Si", "note": "It has no larger supercell.", "r²SCAN": -1.0, "HSE06": -1.0, "DD-RSH-CAM": -1.0}, {"member": "S", "r²SCAN": 1.0, "HSE06": 1.0, "DD-RSH-CAM": 1.0}, {"member": "Cl", "r²SCAN": 2.0, "HSE06": 2.0, "DD-RSH-CAM": 2.0}, {"member": "Ge", "r²SCAN": -1.0, "HSE06": -1.0, "DD-RSH-CAM": -1.0}, {"member": "As", "r²SCAN": 0.0, "HSE06": 0.0, "DD-RSH-CAM": 0.0}, {"member": "Se", "r²SCAN": 1.0, "HSE06": 1.0, "DD-RSH-CAM": 1.0}, {"member": "Br", "r²SCAN": 2.0, "HSE06": 2.0, "DD-RSH-CAM": 2.0}, {"member": "Sn", "r²SCAN": -1.0, "HSE06": -1.0, "DD-RSH-CAM": -1.0}, {"member": "Sb", "note": "It has no larger supercell.", "r²SCAN": 0.0, "HSE06": 0.0, "DD-RSH-CAM": 0.0}, {"member": "Te", "r²SCAN": 1.0, "HSE06": 1.0, "DD-RSH-CAM": 1.0}, {"member": "I", "r²SCAN": 2.0, "HSE06": 2.0, "DD-RSH-CAM": 2.0}, {"member": "Bi", "note": "It has no larger supercell.", "r²SCAN": 0.0, "HSE06": 0.0, "DD-RSH-CAM": 0.0}], "agreement": {"all methods": {"on_each_member's_sign": {"agree": 12, "disagree": 0, "too_close_to_tell": 6}, "on_each_pair's_order": {"agree": 122, "disagree": 0, "too_close_to_tell": 31}}, "HSE06 against r²SCAN": {"on_each_member's_sign": {"agree": 12, "disagree": 0, "too_close_to_tell": 6}, "on_each_pair's_order": {"agree": 122, "disagree": 0, "too_close_to_tell": 31}, "mean_difference": 0.0, "mean_absolute_difference_as_percent_of_the_mean_size": 0.0, "mean_absolute_difference_in_changes_between_members_as_percent_of_their_mean_size": 0.0}, "DD-RSH-CAM against r²SCAN": {"on_each_member's_sign": {"agree": 11, "disagree": 0, "too_close_to_tell": 6}, "on_each_pair's_order": {"agree": 109, "disagree": 0, "too_close_to_tell": 27}, "mean_difference": 0.0, "mean_absolute_difference_as_percent_of_the_mean_size": 0.0, "mean_absolute_difference_in_changes_between_members_as_percent_of_their_mean_size": 0.0}}}, {"quantity": "the distance from the guest to its nearest atom at that charge, in Å", "methods_and_checks": ["It is VASP's, in the first supercell, after a search in PBEsol, and wasn't checked against measurement. Each functional relaxes from the last one's structure, and stops once it's predicted to gain under 8 meV more (16 in r²SCAN, after its first step), so distances may be a few hundredths of an Å off its own minimum, or still the last one's."], "members": [{"member": "H", "r²SCAN": 1.89}, {"member": "B", "r²SCAN": 2.09}, {"member": "C", "r²SCAN": 2.0}, {"member": "N", "r²SCAN": 1.96}, {"member": "O", "r²SCAN": 1.76}, {"member": "F", "r²SCAN": 1.9}, {"member": "Si", "note": "It has no larger supercell.", "r²SCAN": 2.41}, {"member": "S", "r²SCAN": 2.42}, {"member": "Cl", "r²SCAN": 2.55}, {"member": "Ge", "r²SCAN": 2.42}, {"member": "As", "r²SCAN": 2.46}, {"member": "Se", "r²SCAN": 2.52}, {"member": "Br", "r²SCAN": 2.7}, {"member": "Sn", "r²SCAN": 2.55}, {"member": "Sb", "note": "It has no larger supercell.", "r²SCAN": 2.61}, {"member": "Te", "r²SCAN": 2.67}, {"member": "I", "r²SCAN": 2.8}, {"member": "Bi", "note": "It has no larger supercell.", "r²SCAN": 2.65}]}]}